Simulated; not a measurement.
{"what": "One Ar atom of 35 eV hits Si(100)-(2×1), with one Cl on each dimer atom, along the normal, as an ion from a plasma would", "aimed_at": "a point 0.1 Å from the highest Si atom", "series": "Other records change one of the energy, the projectile, the angle, the aim and the surface.", "method": "Born–Oppenheimer dynamics on r²SCAN forces from plane-wave PAW DFT in VASP, at a cutoff of 400 eV, with the PAW files Si_GW, H_GW, Cl_h and Ar_GW, the Γ point, Gaussian smearing of 0.08 eV and no dipole correction. Our script moved the atoms by velocity Verlet, with a varying time step. The slab was relaxed in r²SCAN, to forces of 0.03 eV/Å, and starts at rest, with no thermal or zero-point motion. The Ar arrives as a neutral atom with 35 eV far from the surface, and stands for an ion that has been neutralised on its way in. The atoms at the slab's back are on weak springs, with friction and a mass of at least 16 daltons, so that they take up the shock as a deep solid would. Atoms over 6.1 Å to the side of the first contact have a weaker friction, which takes up what would have spread sideways, unless the projectile has touched them or they're off their sites. Spin-polarised states are tried as atoms come loose. They're also tried every 70 steps while a bond is broken. If a trial's state is lower, and the atom or group that gains the moment is loose, that gets the difference back as motion, having been pulled back by too high a state. Otherwise the difference is lost. Whatever comes clear of the slab is taken out of the cell, and its energy is corrected for the rest of its way by calculating it and the slab apart. The run ends 60 fs after the last atom had 1 eV or was on its way out, or at a limit of time or steps. It goes on for up to 510 fs after the hardest collision while a halogen, or a projectile heavier than He, is driven in and most of the energy is potential, since it may then rebound. If a bond has changed, an atom other than H is over 2 Å from its place, or the slab has gained or lost an atom, it's then relaxed with its back held, which is a sudden quench.", "surface": "The slab was cut from the bulk crystal, with 7 atomic layers and an H-capped back. The lowest 2 layers and their H are held. For this impact it was repeated sideways, to 2 times the area and thickened by 2.7 Å of its crystal. The cell is Si₁₄₄Cl₁₆H₃₂, over 236 Å², and 13.6 Å thick. Here only 64 atoms count as its back, and the rest are free.", "known_errors": "This is one trajectory, and no yield or mean. The first collision changes smoothly with the aim and the energy, but what leaves and what damage stays can change wholly with a shift of a few tenths of an Å, as a real surface's vibrations would bring. The surface is undamaged, where one under a plasma is soon disordered. The electrons stay in their ground state, so an ion's neutralisation energy and any heating of the electrons are left out. Along the part of its path that lies no more than 1 Å outside the slab, Lindhard and Scharff's formula puts the projectile's loss to them at 0.6 eV (2% of its energy), which is only a rough guide for so slow an atom. The usual cells' sizes and frictions were tested with the learned potential NEP89 and a ZBL repulsion, on 780 impacts of Ar at 25 to 75 eV on 13 surfaces, against cells of about 800 to 1,500 atoms, which for the amorphous ones were wider but no deeper. The projectile's fate was the same in 97%, and the energy that it kept differed by a mean 0.4% of the impact's. Where either cell lost an atom off its top, both lost as many in about 70%. The counts of broken bonds differed by 28% of their mean. This sort of impact hasn't been checked against measurements.", "depths": "Depths count down from the host's top, which is the highest atom of its own elements in the slab at rest, outside any loose molecule, and are negative above that. Bonds are judged by distance.", "first_atoms_near_the_line_of_flight_in_r²SCAN": [{"atom": "Cl", "depth_Å": -1.93, "off_the_line_by_Å": 0.75, "bonded_to": "1 Si", "its_shortest_bond_Å": 2.06, "Bader_charge_e": -0.73}, {"atom": "Si", "depth_Å": 0.0, "off_the_line_by_Å": 0.1, "bonded_to": "3 Si and 1 Cl", "its_shortest_bond_Å": 2.06, "Bader_charge_e": 0.68}, {"atom": "Si", "depth_Å": 1.21, "off_the_line_by_Å": 1.95, "bonded_to": "4 Si", "its_shortest_bond_Å": 2.35}, {"atom": "Si", "depth_Å": 4.02, "off_the_line_by_Å": 1.18, "bonded_to": "4 Si", "its_shortest_bond_Å": 2.33}], "outcome_in_r²SCAN": "The Ar is reflected, and keeps 1.31 eV (3.8% of its energy). Nothing else leaves within 554 fs. Once relaxed, atoms of the slab that have moved by over 1 Å: 2 Cl (the deepest began 1.9 Å above the host's top), of which 1 took a like atom's place. The furthest move is 8.94 Å. Bonds between its remaining atoms that are broken: 2 Si–Cl and 1 Si–Si. New ones: 3 Si–Cl (2.06 to 2.15 Å).", "the_trajectory_in_r²SCAN": {"fs": 554, "steps": 227, "the_projectile's_greatest_depth_Å": -1.26, "its_closest_approaches_Å": {"Cl": 1.58, "Si": 2.17}, "falls_to_a_lower_electronic_state": ["0.13 eV at 96 fs", "0.32 eV at 299 fs", "0.04 eV at 512 fs"], "what_came_clear": [{"what": "Ar", "through": "the top", "clear_after_fs": 290, "kinetic_energy_far_away_eV": 1.31, "degrees_from_the_normal": 24, "turned_by_degrees": 156, "cost_of_the_rest_of_its_way_when_taken_out_eV": 0.02}], "greatest_kinetic_energy_of_one_of_the_slab's_atoms_eV": {"Si": {"in_the_trajectory": 4.72, "from_a_head-on_collision_of_two_free_atoms": 33.94}, "Cl": {"in_the_trajectory": 20.71, "from_a_head-on_collision_of_two_free_atoms": 34.88}}, "where_the_energy_is_at_the_end_eV": {"the_motion_of_all_that_left": 1.31, "the_motion_of_all_that_stayed": 7.09, "potential_energy": 11.71, "taken_up_by_friction": 14.48, "lost_in_changes_of_electronic_state": 0.49, "lost_by_the_total's_error": -0.09}, "some_steps": {"columns": ["fs", "the projectile's depth, Å", "its kinetic energy, eV", "its nearest atom, Å", "the slab's kinetic energy, eV", "the potential energy, eV"], "rows": [[1.0, -5.51, 35.01, "Cl 3.65", 0.0, -0.01], [6.0, -4.86, 34.94, "Cl 3.02", 0.0, 0.08], [11.0, -4.21, 33.91, "Cl 2.40", 0.01, 1.09], [16.2, -3.57, 27.85, "Cl 1.84", 0.45, 6.71], [21.1, -3.07, 16.19, "Cl 1.58", 4.58, 14.34], [22.6, -2.95, 13.4, "Cl 1.59", 7.25, 14.46], [31.4, -2.47, 9.83, "Cl 2.32", 20.97, 4.2], [41.3, -2.11, 6.41, "Cl 2.17", 22.62, 6.0], [83.2, -1.33, 1.11, "Si 2.60", 18.6, 15.29], [155.2, -1.49, 0.35, "Si 2.84", 9.44, 22.75], [215.2, -2.48, 1.13, "Si 3.13", 9.33, 20.45], [269.0, -3.68, 1.33, "Si 3.91", 12.62, 15.25], [311.0, null, null, null, 8.86, 17.09], [521.0, null, null, null, 6.8, 12.91]]}}, "the_hardest_collision": {"about": "The step with the greatest force on the projectile, before anything had left. Its potential energy counts from the slab at rest and the projectile far away, and is a single point in each method on r²SCAN's structures. ", "fs": 21.1, "depth_Å": -3.07, "nearest_atom": "Cl", "distance_Å": 1.58, "r²SCAN_force_eV_per_Å": 35.8, "the_projectile's_kinetic_energy_eV": 16.19, "potential_energy_eV": {"r²SCAN": 14.34, "r²SCAN+rVV10": 14.2, "PBEsol": 13.43, "RPBE": 14.39}, "the_methods'_spread": "0.96 eV, which is 3% of the impact's energy"}, "afterwards": {"about": "The slab was relaxed in r²SCAN to forces of 0.04 eV/Å, which can leave a few tenths of an eV of strain. The lasting energy is that of this slab, and of each atom or group that was taken out, relaxed and at rest, over the untouched slab's and the free projectile's. The other methods' are single points on r²SCAN's structures. One k-point couples the damage to its periodic images, so each method's value includes +0.24 eV, by which a shifted 2×2 mesh changes r²SCAN's on the same structures.", "lasting_energy_eV (negative is downhill)": {"r²SCAN": 5.05, "r²SCAN+rVV10": 4.95, "PBEsol": 4.24, "RPBE": 4.93}, "methods_on_its_sign": "they agree", "starting_places_with_no_like_atom_within_1_Å": "1 Cl", "the_furthest_moves_of_over_1_Å": ["Cl from -0.59 0.46 1.93 to -4.13 4.43 -5.25", "Cl from -3.33 3.20 1.94 to -0.66 0.52 1.92"]}, "starting_structure": {"about": "36 atoms at and beneath the first contact, relaxed in r²SCAN. All places are in Cartesian Å, with x and y from the aim, and z from the host's top. The line of flight crosses x = y = 0 at z = 0.00.", "cell": [[10.872, 10.872, 0.0], [-10.872, 10.872, 0.0], [0.0, 0.0, 27.6]], "r²SCAN_gap_on_these_k-points_eV": 1.22, "atoms": ["Cl 2.11 -2.23 1.94", "Cl -3.33 3.20 1.94", "Cl 4.82 0.48 1.94", "Cl -0.61 -4.95 1.94", "Cl -0.59 0.46 1.93", "Cl 2.13 3.18 1.93", "Cl -3.31 -2.25 1.93", "Si 1.62 -1.74 0.00", "Si 4.33 0.97 0.00", "Si -1.10 -4.46 0.00", "Si -3.82 3.69 0.00", "Si -0.09 -0.03 0.00", "Si 2.62 2.68 0.00", "Si -2.81 -2.75 0.00", "Si 3.41 -0.82 -1.21", "Si 0.69 -3.54 -1.21", "Si -2.02 4.61 -1.21", "Si -4.74 1.90 -1.21", "Si 0.83 1.76 -1.21", "Si -1.89 -0.96 -1.21", "Si 3.55 4.48 -1.21", "Si -4.61 -3.67 -1.21", "Si -0.60 3.19 -2.45", "Si -3.32 0.47 -2.45", "Si 4.84 -2.25 -2.45", "Si 2.12 -4.96 -2.45", "Si 2.12 0.47 -2.69", "Si -0.59 -2.25 -2.69", "Si -1.96 1.83 -3.84", "Si 0.76 4.54 -3.84", "Si -4.67 -0.89 -3.84", "Si 0.77 -0.89 -4.02", "Si 3.48 1.82 -4.02", "Si -1.95 -3.61 -4.02", "Si -0.62 0.49 -5.29", "Si 2.15 -2.28 -5.29"]}, "run_times": ["r²SCAN relaxation in VASP (192 atoms): 1,309 s on 32 vCPUs (AMD EPYC).", "single points of a free atom or molecule in VASP, in several spin states (r²SCAN) (1 atoms): 32 s on 16 vCPUs (AMD EPYC).", "a leg of a r²SCAN trajectory in VASP, 6 runs (193 atoms): 6,907 to 7,437 s each on 32 vCPUs (AMD EPYC, Intel Xeon).", "single points in VASP (r²SCAN, r²SCAN+rVV10, PBEsol, RPBE), 3 runs (192 to 193 atoms): 461 to 1,071 s each on 32 vCPUs (AMD EPYC, Intel Xeon).", "single points of a free atom or molecule in VASP, in several spin states (r²SCAN, r²SCAN+rVV10, PBEsol, RPBE) (1 atoms): 54 s on 16 vCPUs (AMD EPYC).", "r²SCAN relaxation in VASP, after an impact (192 atoms): 3,517 s on 32 vCPUs (Intel Xeon).", "single point in VASP (r²SCAN), 2 runs (192 atoms): 585 to 911 s each on 32 vCPUs (Intel Xeon).", "r²SCAN single point in VASP, with Bader's charges by critic2 (192 atoms): 836 s on 32 vCPUs (Intel Xeon)."]}